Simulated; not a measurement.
{"reaction": "Ni(tmeda)Cl2 + SiF2 → Ni(SiClF2)(tmeda)Cl", "what": "Insertion in the gas: SiF2 inserts into the Ni–Cl bond.", "abbreviations": {"tmeda": "tetramethylethylenediamine, C6H16N2"}, "about": "One reaction of two uncharged molecules in the gas. The first is a precursor for atomic layer or chemical vapour deposition, a fragment of one or the product of its earlier exchanges, and the other a co-reactant, etchant, by-product or radical that it may meet. Such reactions run where doses overlap, and are only analogues of those on a surface. The reaction was listed by rule, so the same pair may react faster in another way, and its molecules may never have been made. Each is taken as a monomer, though some, such as BH3 and many of Al's, dimerise. Formulas show which atoms are joined, and no multiple bonds.", "method": {"program": "PySCF 2.15.1, in Gaussian basis sets with density fitting. Elements beyond Kr have scalar-relativistic core potentials, and lighter ones no relativity.", "search": "The learned potential OrbMol-v2 searched each molecule's shapes, conformers and spins. It sought the path from random guesses with the bonds half made, and by drawing the free molecules together, and followed each saddle down on both sides. Isomers of one complex are taken to interconvert freely.", "structures": "The lowest few forms of each molecule and the lowest path's saddles were relaxed in ωB97X-D3(BJ), in def2-TZVP with def2-SVP on C and H. So were that path's intermediates, and the reactants' complex and the deepest one where the potential binds them by over 34 kJ/mol, in one whole spin. That functional also gave the harmonic vibrations (by finite differences), the dipoles, the Mayer bond orders and the Hirshfeld charges, whose free atoms are spherical, spin-restricted Hartree–Fock ones.", "energies": "Single points on those structures in def2-TZVPD, with no counterpoise correction. ωB97M-V is the main method, and each molecule has the spin that is lowest in it. Open shells are unrestricted, and so is a singlet saddle, pair's complex or molecule with a partly filled d shell, where ωB97X-D3(BJ) finds that lower. Those states were tested for stability only in that functional, from which the others start. The d⁰ molecules of Cr, Ru and Os were tested too, unless a doubt says otherwise, but are taken as open shells only where all four functionals prefer that by 8 kJ/mol or more, since exact exchange favours it. Other singlet molecules are restricted and untested. r²SCAN has no exact exchange, and usually puts barriers too low. Spin–orbit coupling is left out, but for the levels of free O, OH and halogen atoms, which are from separate first-order PBE0 runs in our DFT code.", "thermal_terms": "Ideal gases at 1 bar, of rigid rotors with unscaled harmonic vibrations, each in one conformer. The entropy of modes under about 100 cm⁻¹ is damped by Grimme's formula. All the methods share these terms.", "rates": "Transition-state theory from the free reactants over each saddle, with Eckart's tunnelling. That is in series with their meeting, as hard spheres 5 Å across, and with the products' parting, by detailed balance with such a meeting (or for a single product, with its falling apart at kT/h). They're forward rates, in the limit of high pressure, with any complex in a steady state. An error of 10 kJ/mol changes one eightfold at 300 °C. The shared entropies' error can be tenfold too, and isn't in the spread."}, "known_errors": ["Against measurements on small molecules, ωB97M-V missed three of our five marks. Its reaction enthalpies are off by 7 kJ/mol on average (8%) in 27 cases with no transition metal, which passed, and by 20 (24%) in 14 with one, which missed. Its 16 rates of abstraction are off threefold on average, which passed. Its 12 other rates are off twentyfold, and their changes between like cases by 106%, which missed. The worst are its only two of transition metals: Ti(NMe2)4 with NH3 is ten million times too slow, for no known reason, and Fe(CO)4 with H2, which changes spin, 20,000 times too fast. Its 20 activation energies are off by 7 kJ/mol (42%), which missed. In that order CCSD(T), which lacks that Ti case, is off by 6%, 16%, elevenfold, eightfold and 21%. Four more cases have no calculated rate. Nearly all the rates are of silanes and germanes, and none is of Mo, W, Ru, Rh or Ir, nor of an exchange between centres, a silylation, an addition to an oxo or a transfer of O.", "In 47 random cases with a rate, most of them small, a separate search from other random starts gave one over ten times higher in 1 (2%), by 300,000 times, and over ten times lower in 2.", "DFT refines only the potential's lowest saddle for a stage, unless that fails. "], "molecules": {"Ni(tmeda)Cl2": {"spin": "triplet", "reacting_bonds": ["Ni–Cl 2.21 Å, order 0.83"], "charges_e": ["Ni +0.28"], "dipole_D": 8.09, "symmetry_number": 2}, "SiF2": {"spin": "singlet", "dipole_D": 1.09, "symmetry_number": 2}, "Ni(SiClF2)(tmeda)Cl": {"spin": "singlet", "other_spins_over_it_kJ_mol": {"triplet": {"ωB97M-V": 3.9, "PW6B95-D3(BJ)": 6.4, "PBE0-D3(BJ)": -0.7, "r²SCAN-D4": 23.5}}, "reacting_bonds": ["Ni–Si 2.19 Å, order 0.97", "Si–Cl 2.07 Å, order 1.10"], "charges_e": ["Ni -0.03", "Si +0.32"], "dipole_D": 11.33, "symmetry_number": 1}}, "the_parted_bond_in_the_product": "Ni–Cl 3.52 Å, order 0.03", "reaction_enthalpy_at_298_K_kJ_mol": {"ωB97M-V": -121.3, "PW6B95-D3(BJ)": -134.5, "PBE0-D3(BJ)": -139.4, "r²SCAN-D4": -178.4, "range": "57.1 kJ/mol, 40% of their mean size", "signs": "agree"}, "of_which_zero_point_kJ_mol": 10.6, "reaction_entropy_at_298_K_J_mol_K": -200.3, "ωB97M-V_reaction_free_energy_at_1_bar_kJ_mol": {"100 °C": -46.2, "200 °C": -25.8, "300 °C": -5.5, "400 °C": 14.7}, "paths": [{"whole_spin": "singlet", "tries": 88, "path": "The lowest found. A lower one may exist.", "stages": [{"saddle_between": "the reactants' complex and the product, by descents in DFT", "imaginary_mode_cm-1": "80i", "enthalpy_over_the_free_reactants_at_298_K_kJ_mol": {"ωB97M-V": 31.1, "PW6B95-D3(BJ)": 9.7, "PBE0-D3(BJ)": 13.1, "r²SCAN-D4": 11.9, "range": "21.4 kJ/mol, 130% of their mean size", "signs": "agree"}, "of_which_zero_point_kJ_mol": 4.5, "entropy_at_298_K_J_mol_K": -189.4, "parting": ["Ni–Cl 2.27 Å, order 0.65"], "forming": ["Ni–Si 2.96 Å, order 0.20", "Si–Cl 2.55 Å, order 0.40"], "charge_on_the_first_reactants_atoms_e": 0.21, "spin_on_them": -0.04, "structure_Å": "Ni 0.00 0.00 0.00; C 2.86 -0.69 -0.57; H 2.79 -1.22 0.39; H 3.61 -1.19 -1.21; H 3.18 0.33 -0.36; N 1.55 -0.66 -1.24; C 1.66 0.15 -2.47; H 0.69 0.19 -2.97; H 2.42 -0.28 -3.14; H 1.95 1.18 -2.20; C 1.05 -2.01 -1.56; H 1.81 -2.58 -2.13; H 0.17 -1.89 -2.20; C 0.68 -2.76 -0.29; H 1.57 -2.91 0.33; H 0.29 -3.76 -0.54; N -0.32 -2.01 0.51; C -0.13 -2.30 1.95; H -0.87 -1.73 2.53; H 0.87 -1.99 2.27; H -0.27 -3.38 2.14; C -1.69 -2.39 0.12; H -2.40 -1.73 0.64; H -1.83 -2.24 -0.95; H -1.89 -3.44 0.39; Cl -1.52 0.40 -1.53; Cl 1.15 0.76 1.81; F -1.83 0.34 2.45; Si -1.17 1.80 2.04; F -0.86 2.36 3.53"}]}, {"whole_spin": "triplet", "tries": 93, "path": "The lowest found. A lower one may exist.", "stages": [{"no_barrier": "On the potential the free reactants can fall together into the product with no barrier. ωB97X-D3(BJ) single points at 23 places on that approach, from -14 to -160 kJ/mol over those molecules in their lowest spins, show none over 4 kJ/mol, though one between two of them wouldn't show, and that functional and basis tend to bind more than ωB97M-V does."}], "lowest_complexes_found": [{"what": "the reactants' complex", "enthalpy_over_the_free_reactants_at_298_K_kJ_mol": {"ωB97M-V": -84.3, "PW6B95-D3(BJ)": -94.4, "PBE0-D3(BJ)": -101.6, "r²SCAN-D4": -119.1, "range": "34.8 kJ/mol, 35% of their mean size", "signs": "agree"}, "entropy_at_298_K_J_mol_K": -184.0, "parting": ["Ni–Cl 2.25 Å, order 0.72"], "forming": ["Ni–Si 2.29 Å, order 0.86", "Si–Cl 3.55 Å, order 0.02"], "other_bonds_between_the_two": ["N–Si 1.96 Å, order 0.67"], "charge_on_the_first_reactants_atoms_e": 0.04, "spin_on_them": 1.87}]}], "rates": {"whole_spin": "triplet", "no_saddle": "The methods enter only by the reaction's free energy, so their agreement says nothing of the rate's error.", "°C": [100, 200, 300, 400], "log10_rate_constant_cm3_per_molecule_and_s": {"hard spheres": [-9.5, -9.5, -9.4, -9.4]}, "ωB97M-V_log10_chance_per_collision": [0.0, 0.0, 0.0, 0.0], "ωB97M-V_limited_at_300_°C_by": "the reactants' meeting, so this is only a ceiling, and the need to line up can make the real rate far lower"}, "doubts": ["A single product has to lose its energy in collisions, so at a reactor's low pressure the rate can be far lower, or the product may fall apart in another way.", "Some of these results are doubtful; see the notes after them."], "notes_on_the_results": {"doubts": ["The singlet saddle mixes spins (⟨S²⟩ is 0.99 in ωB97M-V, for 0), so one determinant describes it poorly, and nothing was projected out.", "The rate is the triplet path's, which the products in their lowest spins can reach only by a change of spin. That crossing wasn't calculated, and can make it far slower, unless they can first form in that spin at little cost."]}, "run_times": ["search over shapes, conformers and spins, with the learned potential OrbMol-v2, 2 runs (27 to 30 atoms): 150 to 245 s each on 16 vCPUs (AMD EPYC).", "ωB97X-D3(BJ) relaxations and vibrations, and single points in four functionals, in PySCF (27 atoms): 5,583 s on 16 vCPUs (Intel Xeon).", "search over shapes, conformers and spins, with the learned potential OrbMol-v2 (3 atoms): 10 s on 4 vCPUs (AMD EPYC).", "ωB97X-D3(BJ) relaxations and vibrations, and single points in four functionals, in PySCF (3 atoms): 40 s on 4 vCPUs (AMD EPYC).", "ωB97X-D3(BJ) relaxations and vibrations, and single points in four functionals, in PySCF (30 atoms): 6,333 s on 32 vCPUs (Intel Xeon).", "search for a reaction's path, with the learned potential OrbMol-v2, 2 runs (30 atoms): 1,134 to 1,244 s each on 16 vCPUs (AMD EPYC).", "ωB97X-D3(BJ) single points along a path, and a saddle search from its top, in PySCF (30 atoms): 26,403 s on 32 vCPUs (AMD EPYC).", "ωB97X-D3(BJ) single points along a path, in PySCF (30 atoms): 4,268 s on 32 vCPUs (AMD EPYC).", "ωB97X-D3(BJ) relaxation of a complex, its vibrations, and single points in four functionals, in PySCF (30 atoms): 5,802 s on 32 vCPUs (AMD EPYC)."]}